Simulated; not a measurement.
{"formula": "Sr2Ru7O18", "space_group": "P-1", "property": "magnetic ground state among collinear orders", "method": {"name": "r²SCAN", "program": "dft", "known_error": "On insulators without a U in our tests, it told rightly whether a magnet has a net moment or is an antiferromagnet in 124 of 135, missed measured ordered moments by 0.4 μB on average, and gave an order to 9 of 22 that really have none. Its competing phases and elements may have used one too. Put on one zero, their energies agreed within 0.13 meV per atom in nine of ten, but about one magnetic run in fifty ended in another state."}, "notes": ["The moments are spins alone, and a site's is that within a sphere whose radius is about 0.4 of its atom's shortest bond. That holds only a third to three quarters of a 4d or 5d ion's spin.", "A label such as Ru1 counts that element's sites, in the structure's order."], "caution": "Some of these results are doubtful; see the notes after them.", "values": {"magnetic_order": "antiferromagnetic", "kind_of_order_is_decided_in_this_method": false, "net_moment_μB_per_formula_unit": 0.0, "site_moments_μB": {"Ru1": [0.93, -0.93], "Ru2": [0.71, -0.71], "Ru3": [1.06, -1.06], "Ru4": [1.25, -1.25], "O3": [0.1, -0.1], "O4": [0.05, -0.05], "O5": [0.05, -0.05], "O6": [0.08, -0.08], "O8": [0.17, -0.17], "O9": [0.09, -0.09]}, "list_of_orders": [{"order": "the ground state's order (spins opposed in all of the Ru1–Ru3 pairs at 3.01 Å, none of the Ru2–Ru4 pairs at 3.03 Å, all at 3.11 Å, all of the Ru2–Ru3 pairs at 3.44 Å, all at 3.50 Å and all of the Ru1–Ru4 pairs at 3.57 Å)", "energy_meV_per_magnetic_atom": -25}, {"order": "spins opposed in none of the Ru1–Ru3 pairs at 3.01 Å, none of the Ru2–Ru4 pairs at 3.03 Å, all at 3.11 Å, all of the Ru2–Ru3 pairs at 3.44 Å, all at 3.50 Å and none of the Ru1–Ru4 pairs at 3.57 Å", "energy_meV_per_magnetic_atom": -24}, {"order": "spins opposed in none of the Ru1–Ru3 pairs at 3.01 Å, none of the Ru2–Ru4 pairs at 3.03 Å, none at 3.11 Å, all of the Ru2–Ru3 pairs at 3.44 Å, all at 3.50 Å and all of the Ru1–Ru4 pairs at 3.57 Å", "energy_meV_per_magnetic_atom": -22}, {"order": "spins opposed in none of the Ru1–Ru3 pairs at 3.01 Å, all of the Ru2–Ru4 pairs at 3.03 Å, all at 3.11 Å, all of the Ru2–Ru3 pairs at 3.44 Å, all at 3.50 Å and none of the Ru1–Ru4 pairs at 3.57 Å", "energy_meV_per_magnetic_atom": 0}]}, "structure": {"cell": {"a": 6.665, "b": 7.048, "c": 7.538, "alpha": 92.39, "beta": 95.24, "gamma": 115.94}, "sites": [["Sr", "2i", 0.3148, 0.6826, 0.1046], ["Ru", "1a", 0, 0, 0], ["Ru", "2i", 0.1702, 0.3813, 0.6955], ["Ru", "2i", 0.2056, 0.8781, 0.6891], ["Ru", "2i", 0.387, 0.2803, 0.3831], ["O", "2i", 0.0637, 0.2723, 0.916], ["O", "2i", 0.0911, 0.7616, 0.4537], ["O", "2i", 0.0917, 0.1295, 0.2508], ["O", "2i", 0.1043, 0.6058, 0.7832], ["O", "2i", 0.2831, 0.1682, 0.6099], ["O", "2i", 0.287, 0.0111, 0.9305], ["O", "2i", 0.32, 0.5159, 0.4769], ["O", "2i", 0.4835, 0.5509, 0.8109], ["O", "2i", 0.4969, 0.0838, 0.3238]], "relaxed_in": "r²SCAN", "starting_structure": "a guess, made by putting other elements into another crystal's structure, and relaxing or resizing it with learned potentials"}, "ground_state": {"method": "r²SCAN", "program": "dft", "energy_above_hull_meV_per_atom": 15}, "notes_on_the_results": {"notes": ["By their coarse meshes of k-points, the list's energies can be several meV off.", "The magnetic order is undecided, since the lowest states are too close to rank with confidence. One of them has a net moment of 2.0 μB per formula unit, and the values are for another. Spins are parallel out to 3.00 Å, and opposed in all of the Ru2–Ru4 pairs at 3.09 Å and in all of the Ru1–Ru3 pairs at 3.09 Å. The pairs that O bridges at over 140° are Ru–O–Ru at 3.50 Å (143°), all opposed.", "This is the lowest state found from 46 collinear starts. The list's distances and energies, per Ru, are from rougher runs with fewer k-points, on the structure relaxed from parallel spins. With the two compared states relaxed and with the full k-points, this state lies 58 meV per Ru below the state that parallel spins led to. Some spins of a parallel start turned over by themselves, so there is no relaxed parallel state to compare with. The list leaves out further states, from −22 up.", "This order ends lower than in the list, after a relaxation that strains the crystal by up to 1.9% and shifts atoms by up to 0.10 Å.", "Without a U, the gap in r²SCAN of a compound with moments on an open d shell can be several times too narrow.", "The ground state leaves out spin–orbit coupling, which is strong on Ru, and can change or remove the moments, and with them the order and any gap."]}}